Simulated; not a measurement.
{"property": "nucleation of a metal on a surface: a small cluster, flat against heaped", "metal": "In", "atoms": 4, "substrate": "W(110), with half a layer of O in threefold hollows (2×1)", "series": ["In clusters on W(110), with half a layer of O in threefold hollows (2×1), by the number of atoms", "Clusters of 4 atoms on W(110), with half a layer of O in threefold hollows (2×1), by the metal", "Clusters of 4 In atoms, by the substrate"], "slab": "The slab was cut from the bulk crystal, with 4 atomic layers. The lowest 2 are held at the bulk's places. Its cell has 72 atoms.", "method": "Plane-wave PAW DFT, with a dipole correction, a 3×3 k-mesh and 0.15 eV of Gaussian smearing, from which the energies are extrapolated to none. r²SCAN+rVV10 (cutoff 570 eV) chose the structures. RPBE (510 eV) and PBEsol (510 eV) relaxed those again wherever they give a value, with no wider search. All are on r²SCAN+rVV10's lattice. In the DFT code each final energy had a search for lower electronic states with collinear spins, which doesn't try every magnetic order. There is no spin–orbit, zero-point or thermal term, and no vibrations were calculated. The free atom is in each method's lowest state, which needn't be the real atom's.", "search": "The learned potentials PET-MAD-S v1.6.0 and PET-OMat-S v1.0.0 (with D3) and a third one relaxed 490 random, grown and altered starts, and any that split or came within 4.3 Å of its periodic image was dropped. r²SCAN+rVV10 at 450 eV on a 2×2 k-mesh shifted off Γ began to relax 20 of their low structures, and went on with 8, of which 3 had the full settings. A potential also chose some of the relaxations' steps, but every structure here ends on DFT's own forces (at most 0.06 eV/Å, or 0.08 in the other relaxed methods).", "definitions": "A cluster is heaped if an atom sits on top of others, or stands over 1.2 Å above one and clearly further from the slab, so an upright one counts. Any other is called flat, and can be tilted, puckered or even three-dimensional. Either may be a saddle. One under which a bond of the slab has parted counts apart, as reacted. Reactions, alloying and defects weren't searched for. But for their difference, the energies are of the lower of flat and heaped, and a positive binding is a gain.", "known_errors": "This method missed our own marks against measurements. In r²SCAN+rVV10, dimers' binding on metals had a median error of 47% (0.09 eV; always guessing the measured median gives 34%), too strong in 6 of 14, with the right sign in 10 of 11 changes over 0.1 eV. Lone atoms' binding, nearly all on metals, had a median error of 26% (0.53 eV; always guessing the measured median gives 15%), too strong in 21 of 26, with the right sign in 48 of 62 changes over 0.1 eV. Whether the flat cluster of six is the lower gave the observed wetting in 50 of 59 pairs, and wrongly said 'wets' in 9 and 'does not wet' in 0, while guessing that metals alone are wetted gets 50. No nitride, silica or passivated face was among these. A search of twice the effort from another seed, on 25 random pairs of this sort, ended over 0.1 eV lower for 8 of 129 structures and as much higher for 1 (by at most 1.2 eV, or 11% of that one's binding against free atoms). It found 6 forms that the first hadn't, and missed 3. With a denser mesh (and a metal one layer thicker) or a wider sheet, the binding per atom of 12 clusters of four against free atoms moved by at most 0.09 eV (2%). Heaped less flat moved by at most 0.11 eV (10% of its mean size), but for one case whose new search missed the lowest heap, by 2.0 eV.", "energies_eV": {"heaped less flat, for the whole cluster (positive if flat is lower)": {"r²SCAN+rVV10": 0.62}, "binding per atom, against lone adatoms": {"r²SCAN+rVV10": 0.06}, "binding of the last atom, against a lone adatom": {"r²SCAN+rVV10": -0.03}, "binding per atom, against free atoms": {"r²SCAN+rVV10": 2.81}, "binding against two clusters, of 2 and 2 atoms": {"r²SCAN+rVV10": -0.04}}, "changes_of_form": ["In RPBE the flat cluster fell apart.", "In PBEsol the flat cluster fell apart.", "Of the heaped structures that r²SCAN+rVV10 followed, 3 became flat. So the one that is given may be barely stable, or a saddle."], "structures_in_r²SCAN+rVV10": {"surface_cell_ang": [[10.95, 0.0], [-3.65, 10.32]], "flat": {"shape": "planar", "raised_atoms": 0, "distances_between_neighbours_ang": [3.06, 3.07, 3.7], "each_atom's_nearest_in_the_slab_ang": ["O 2.62, W 3.01", "O 2.45, O 2.57", "O 2.60", "O 2.67, W 3.00"], "heights_over_the_clean_slab's_highest_atom_but_H_ang": [1.47, 1.65, 1.42, 1.48], "largest_move_of_a_slab_atom_but_H_ang": 0.13, "bader_charge_e": 1.49, "atoms'_Hirshfeld_moments_muB": [0.0, 0.0, 0.0, 0.0], "moment_of_the_cell_muB": 0.0, "work_function_eV": 4.32, "binding_within_the_cluster_lifted_off_and_frozen_eV": 3.6, "binding_of_that_frozen_cluster_to_the_slab_eV": 7.65, "distance_to_its_periodic_image_ang": 4.8, "atoms_from_its_middle_ang": ["In 1.50 -1.66 -0.04", "In -1.56 -3.73 0.15", "In 0.51 1.24 -0.09", "In -0.45 4.15 -0.03"], "nearest_slab_atoms_ang": ["O 0.17 -4.44 -1.44", "O -0.72 -1.87 -1.41", "O -1.65 0.73 -1.44", "O -2.56 3.32 -1.45", "W 0.52 5.14 -2.69", "W 0.62 -2.77 -2.69", "W 1.43 2.56 -2.67", "W -0.30 -0.20 -2.67", "W -2.22 -2.62 -2.71", "W 2.33 -0.03 -2.67", "W -2.10 5.01 -2.65", "W -1.31 -5.20 -2.71", "W -1.20 2.40 -2.67", "W 3.25 -2.62 -2.65", "O 2.00 5.94 -1.47"]}, "heaped": {"shape": "three-dimensional", "raised_atoms": 1, "distances_between_neighbours_ang": [3.12, 3.12, 3.25, 3.28], "each_atom's_nearest_in_the_slab_ang": ["O 2.64, W 2.97", "O 2.42, O 2.58", "O 2.54", "O 3.86"], "heights_over_the_clean_slab's_highest_atom_but_H_ang": [1.36, 1.56, 1.38, 3.69], "largest_move_of_a_slab_atom_but_H_ang": 0.15, "bader_charge_e": 1.25, "atoms'_Hirshfeld_moments_muB": [0.0, 0.0, 0.0, 0.0], "moment_of_the_cell_muB": 0.0, "work_function_eV": 4.24, "binding_within_the_cluster_lifted_off_and_frozen_eV": 4.5, "binding_of_that_frozen_cluster_to_the_slab_eV": 6.13, "distance_to_its_periodic_image_ang": 6.8, "atoms_from_its_middle_ang": ["In 1.77 -1.12 -0.64", "In -2.36 -0.75 -0.44", "In 0.60 1.94 -0.62", "In -0.01 -0.06 1.70"], "nearest_slab_atoms_ang": ["O -0.53 -1.41 -1.89", "O -1.46 1.18 -1.89", "W 1.59 3.00 -3.17", "W 0.77 -2.32 -3.17", "W 2.49 0.42 -3.15", "W -2.98 0.42 -3.20", "W -2.07 -2.17 -3.19", "W -1.04 2.86 -3.14", "W -0.14 0.26 -3.18", "W 3.40 -2.16 -3.12", "O 3.07 3.81 -1.96"]}}, "lone_adatom": {"binding_against_the_free_atom_eV": {"r²SCAN+rVV10": 2.75, "RPBE": 2.07, "PBEsol": 2.74}, "in_r²SCAN+rVV10": {"each_atom's_nearest_in_the_slab_ang": ["O 2.63, W 3.01"], "heights_over_the_clean_slab's_highest_atom_but_H_ang": [1.44], "largest_move_of_a_slab_atom_but_H_ang": 0.08, "bader_charge_e": 0.45, "atoms'_Hirshfeld_moments_muB": [0.0], "moment_of_the_cell_muB": 0.0, "work_function_eV": 4.77}}, "free_atom's_unpaired_electrons": {"r²SCAN+rVV10": 1.0, "RPBE": 1.0, "PBEsol": 1.0}, "clean_slab_in_r²SCAN+rVV10": {"work_function_eV": 5.13}, "other_runs": "Those of the lone adatom, the clean slab and the other references are in this pair's record of two atoms, and each smaller cluster's in its own.", "run_times": ["relaxations with a learned potential, and not DFT, 5 runs (76 atoms): 1 to 24 s each on one shared H100.", "search for a cluster's structures on the learned potential PET-MAD-S v1.6.0 (76 atoms): 416 s on 8 vCPUs (AMD EPYC).", "search for a cluster's structures on the learned potential PET-OMat-S v1.0.0 (76 atoms): 338 s on 8 vCPUs (Intel Xeon).", "r²SCAN+rVV10 points of a first look at a cluster, in the DFT code, 8 runs (76 atoms): 10 to 17 s each on one H100.", "r²SCAN+rVV10 points of a first look at a cluster (first steps chosen on PET-OMat-S v1.0.0, corrected to them), in the DFT code, 7 runs (76 atoms): 16 to 19 s each on one H100.", "r²SCAN+rVV10 points of a first look at a cluster (first steps chosen on PET-MAD-S v1.6.0, corrected to them), in the DFT code, 5 runs (76 atoms): 18 to 26 s each on one H100.", "r²SCAN+rVV10 points that relax a cluster (first steps chosen on PET-MAD-S v1.6.0, corrected to them), in the DFT code (76 atoms): 30 s on one H100.", "r²SCAN+rVV10 points that relax a cluster (first steps chosen on PET-OMat-S v1.0.0, corrected to them), in the DFT code, 2 runs (76 atoms): 36 to 42 s each on one H100.", "r²SCAN+rVV10 points that relax a cluster, with the search for lower states (first steps chosen on PET-MAD-S v1.6.0, corrected to them), in the DFT code (76 atoms): 52 s on one H100.", "r²SCAN+rVV10 points that relax a cluster, with the search for lower states, in the DFT code, 2 runs (76 atoms): 44 to 46 s each on one H100.", "RPBE points that relax a cluster, with the search for lower states (first steps chosen on PET-MAD-S v1.6.0, corrected to them), in the DFT code (76 atoms): 43 s on one H100.", "PBEsol points that relax a cluster, with the search for lower states (first steps chosen on PET-MAD-S v1.6.0, corrected to them), in the DFT code (76 atoms): 56 s on one H100.", "r²SCAN+rVV10 single points of a cluster lifted off its slab, with the search for lower states, in the DFT code, 2 runs (4 atoms): 15 to 18 s each on one H100.", "RPBE points that relax a cluster, with the search for lower states, in the DFT code (76 atoms): 31 s on one H100.", "PBEsol points that relax a cluster, with the search for lower states, in the DFT code (76 atoms): 26 s on one H100."]}